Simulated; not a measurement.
{"property": "structure and energy of a dislocation's core", "host": "Si", "host_structure": "diamond-cubic", "dislocation": "perfect screw dislocation", "burgers_vector": "1/2⟨110⟩, 3.85 Å long", "line": "⟨110⟩", "form": "a bonding from a further search, split or spread over 8 Å", "series": "The perfect screw dislocation by host and by form, and the dislocations of Si.", "cell": "A periodic cell of 576 atoms, 15.4 Å long along the line, has two straight dislocations of opposite sign. Each lies 19 Å from the nearest other, and the cell was strained to cancel its mean stress, except along the line. They were begun undissociated, and the cell is too small for widely split partials.", "method": "Plane-wave PAW DFT, at 0 K, with no vibrations or spin–orbit coupling. Every run has a cutoff of 330 eV (the middle of its fade, and below the program's default for many elements) and Gaussian smearing of 0.01 eV. r²SCAN relaxed the structures, at its own lattice. The values in HSE06 and a dielectric-dependent r²SCAN hybrid (8.5% exact exchange, which is 1/ε∞ in r²SCAN) are single points on those. Each supercell's energy follows the DFT code's search for lower electronic states, magnetic ones included. Forces are under 0.005 eV/Å on a 1×1×1 k-mesh that is shifted by a quarter step. The final energies and bands are on Γ-centred meshes, of 1×1×4 in r²SCAN, and 1×1×2 in HSE06 and the dielectric-dependent r²SCAN hybrid.", "search": "Classical potentials, fitted to other crystals of this sort or to this one, relaxed 7580 starts from elasticity, some after heating. DFT relaxed 2 of their low or well-known forms. It also relaxed 4 from further searches in this crystal or its relatives, by DFT or with a potential's help. The learned potential PET-MAD then relaxed 320 random leaps from the lowest, and DFT relaxed 2 of its other forms. Only neutral cells of this period were tried.", "definition": "Energies are for each Å of one dislocation, as the mean of the two. The excess is over the same atoms in the perfect crystal, and depends on this cell. The core's energy is that less the array's anisotropic elastic energy, such that a lone dipole of width d along x has 2 E_core + 2 K ln(d/b). So it depends on the choice of b as the core's radius. The excess volume is the cell's over the crystal's for the same atoms, at the crystal's length along the line. Forms are compared by the core's energy, with r²SCAN's elastic energies in every method.", "known_errors": "This kind of calculation missed its check against measurements. Only 4 of 11 HSE06 level depths were within a factor of 1.5 (median error 61%), and those of partials in CdTe, ZnSe and GaN, which charge each other in these cells, were 680–850% too deep. r²SCAN matched 9 of 11 imaged forms, no better than guessing, missing AlN's edge and GaN's mixed core. Two spacings in CdTe were 1% and 11% too wide. Energies and bond lengths are unchecked. For the lowest forms of 12 partials and Lomer dislocations, a cell with 1.8 times the atoms changed the core's energy by 0.005 eV/Å (2%) on average, and the array's HSE06 gap by 0.05 eV (5%). Split and metallic cores can change several times as much. In 19 random cases, twice as many leaps from another seed found a lower form twice, by up to 0.015 eV/Å (4%), and once missed the first search's, by 0.07 eV/Å (12%). In 58 tests of r²SCAN, PBEsol and RPBE on small cells, these settings gave forces within 0.5% of those at 600 eV with the default cores.", "doubts": ["Some of these results are doubtful; see the notes after them."], "agreement": "They span 0.026 eV/Å, or 3% of their mean size.", "in_r²SCAN": {"core_energy_eV_per_ang": 0.341, "elastic_energy_eV_per_ang": 0.508, "prefactor_K_eV_per_ang": 0.483, "crystal": {"lattice_ang": {"a": 5.444}, "stiffness_GPa": {"C11": 167, "C12": 61, "C44": 81}}}, "forms": {"agreement": "No method puts another form more than 0.005 eV/Å below r²SCAN's lowest."}, "Kohn_Sham_levels": {"about": "In eV above the perfect crystal's valence edge, as the potential at the atoms farthest from the cores places it, and at the mesh's k-points. Each lowest_empty_level includes any fall that r²SCAN finds on a mesh with 3×3 points across the line, which catches valleys away from Γ. They include the shifts from the array's strain. Where has_gap is false, bands overlap or are partly filled. bands has up to four filled and four empty ones that reach into the gap (in a magnetic cell each is one spin's), each as its lowest and highest level, its filling, and at its end nearest mid-gap its shares within 2.3 bonds of each core (where an even spread gives 0.13).", "r²SCAN": {"crystal's_gap": 0.77, "highest_filled_level": 0.17, "lowest_empty_level": 0.62, "has_gap": true}, "HSE06": {"crystal's_gap": 1.15, "highest_filled_level": 0.19, "lowest_empty_level": 1.0, "has_gap": true, "bands": [[0.0, 0.07, 1.0, 0.12, 0.12], [0.0, 0.19, 1.0, 0.1, 0.1], [1.0, 1.11, 0.0, 0.11, 0.11], [1.05, 1.11, 0.0, 0.11, 0.13]]}, "dielectric-dependent r²SCAN hybrid": {"crystal's_gap": 1.14, "highest_filled_level": 0.18, "lowest_empty_level": 0.98, "has_gap": true}}, "structure_in_r²SCAN": {"about": "z is along the line, and y normal to {111}. The atoms nearest to a core are given as element, x, y and z in Å from its middle, and Löwdin charge in e (less the cell's mean). Atoms count as bonded within 1.2 times the crystal's bond.", "cell_ang": [[20.51, -18.87, 1.93], [19.7, 18.87, -1.92], [0.0, 0.0, 15.4]], "one of the two cores": {"period_ang": 7.7, "in_15.40_ang_of_line": {"rings_of_3_4_5_or_7_atoms": {"5": 12}, "atoms_without_their_four_usual_neighbours": {}}, "shortest_and_longest_bonds_ang": {"Si–Si": [2.28, 2.48]}, "least_and_greatest_bond_angle_deg": [87, 127], "least_and_greatest_Voronoi_volume_percent_over_the_crystal's": [-4.1, 8.1], "atoms": ["Si 0.43 0.32 7.12 0.00", "Si 0.43 0.32 14.82 0.00", "Si 0.50 0.29 10.82 0.01", "Si 0.50 0.29 3.12 0.01", "Si -0.53 -0.48 12.79 -0.01", "Si -0.53 -0.48 5.09 -0.01", "Si -0.81 -0.44 9.00 -0.01", "Si -0.81 -0.44 1.30 -0.01", "Si 2.41 -0.71 7.94 -0.01", "Si 2.41 -0.71 0.24 -0.01", "Si 2.49 -0.74 10.38 0.00", "Si 2.49 -0.74 2.68 0.00", "Si -2.58 0.55 4.69 0.00", "Si -2.58 0.55 12.39 0.00", "Si -2.69 0.57 9.93 0.00", "Si -2.69 0.57 2.23 0.00", "Si 0.77 2.66 14.51 0.00", "Si 0.77 2.66 6.81 0.00", "Si 0.80 2.65 2.94 -0.01", "Si 0.80 2.65 10.64 -0.01", "Si -0.95 -2.82 12.57 -0.01", "Si -0.95 -2.82 4.87 -0.01", "Si -1.01 -2.81 1.03 -0.01", "Si -1.01 -2.81 8.73 -0.01", "Si -0.32 3.51 1.09 0.01", "Si -0.32 3.51 8.79 0.01", "Si -0.29 3.51 12.61 0.01", "Si -0.29 3.51 4.91 0.01", "Si 0.11 -3.65 6.86 0.01", "Si 0.11 -3.65 14.56 0.01", "Si 0.10 -3.68 10.67 0.01", "Si 0.10 -3.68 2.97 0.01", "Si 2.35 -2.94 7.15 -0.01", "Si 2.35 -2.94 14.85 -0.01", "Si -2.56 2.79 1.42 -0.01", "Si -2.56 2.79 9.12 -0.01", "Si -2.53 2.84 5.14 0.00", "Si -2.53 2.84 12.84 0.00", "Si 2.35 -3.01 10.87 0.00", "Si 2.35 -3.01 3.17 0.00"]}}, "notes_on_the_results": {"doubts": ["A core is split or spread over 8 Å, so its parts lie nearer to the other dislocation than its middle does, and its energy depends on this cell more than a compact one's.", "The lowest form here is split into two 30° partials, side by side, and in r²SCAN is 0.077 eV/Å (18%) below the glide-set core. "]}, "run_times": ["r²SCAN relaxations of a clean dipole's atoms and cell, in the DFT code, 6 runs (576 atoms): 1,008 to 3,915 s each on 16 vCPUs (AMD EPYC, Intel Xeon).", "r²SCAN band edges of a clean dipole, in the DFT code, 2 runs (576 atoms): 154 to 271 s each on 16 vCPUs (AMD EPYC, Intel Xeon).", "r²SCAN band edges of a clean dipole, in the DFT code, which lacked memory, which ended unfinished: 1,231 s on 60 vCPUs (Intel Xeon).", "r²SCAN band edges of a clean dipole, in the DFT code (576 atoms): 1,680 s on 32 vCPUs (Intel Xeon).", "r²SCAN single point of a clean dipole, with a search for lower electronic states, in the DFT code (576 atoms): 949 s on 60 vCPUs (Intel Xeon).", "HSE06 single point of a clean dipole, with a search for lower electronic states, in the DFT code (576 atoms): 2,515 s on 60 vCPUs (Intel Xeon).", "dielectric-dependent r²SCAN hybrid single point of a clean dipole, with a search for lower electronic states, in the DFT code (576 atoms): 1,771 s on 60 vCPUs (Intel Xeon).", "a search for other forms of the cores, with the learned potential PET-MAD, 2 runs (576 atoms): 728 to 1,275 s each on 16 vCPUs (AMD EPYC).", "r²SCAN single point of the perfect supercell, with a search for lower electronic states, in the DFT code (576 atoms): 20 s on one H100.", "HSE06 single point of the perfect supercell, with a search for lower electronic states, in the DFT code (576 atoms): 39 s on one H100.", "dielectric-dependent r²SCAN hybrid single point of the perfect supercell, with a search for lower electronic states, in the DFT code (576 atoms): 47 s on one H100."]}